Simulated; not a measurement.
{"title": "Diffusion of Ir through HfC, as an interstitial", "series": ["Guests in HfC, between the sites", "Ir in conducting carbides, between the sites"], "method": "Plane-wave PAW DFT in our DFT code, in a neutral periodic cell of the ideal crystal, of fixed size, at 0 K, with no zero-point energy or spin–orbit coupling. The learned potential PET-OMat-S 1.0 proposed starting structures, and gives none of the values. r²SCAN relaxed them with quicker settings: a 2×2×2 k-mesh, a smearing of 0.2 eV, coarser grids, larger cores for a host's late metals, and plane waves that fade out around 390 eV. r²SCAN's energies are single points at those structures, on a 5×5×5 mesh (interpolated from a coarser one) with that cutoff at 570 eV and a search for lower electronic and magnetic states, and are extrapolated from a smearing of 0.1 eV to none. PBEsol, RPBE and optB86b-vdW gave single points on the coarse mesh, with spin only where r²SCAN has moments and with those structures stretched to each one's own lattice, and take r²SCAN's correction for the mesh.", "search": "The potential found 10 forms and tried 68 paths between them. r²SCAN then made 17 relaxations, screened the saddles that could matter by single points, and made 12 climbing-image elastic bands, from bent starts. No saddle's vibrations were calculated. The search lets the guest push out a host atom that stays near, but adds no other defect to the ideal crystal. This is diffusion through the perfect lattice, while in a real film grain boundaries are often much faster.", "definitions": "The migration barrier is the highest saddle of the lowest path found on which the guest can travel without end, over the defect's lowest form. The highest saddle over the guest's own element is the solution energy plus the barrier. The guest comes from face-centred cubic Ir. The host's formation energy takes its carbon from diamond. A relaxation volume is by how much the defect would swell a free crystal, and directions are on the conventional cell's three axes.", "known_errors": "Interstitials' barriers in compounds haven't been checked against measurements. In tests, a final mesh 1.6 times as dense moved 9 barriers by 0.01 eV on average (0.4% of their size, and 0.03 eV at most), and 21 vacancies' formation energies by 0.03 eV on average (1.4% of their size, and 0.13 eV at most). Cells of twice the size moved 14 barriers by 0.09 eV on average (3.0% of their size, and 0.39 eV at most), and 12 vacancies' formation energies by 0.07 eV on average (2.3% of their size, and 0.29 eV at most). VASP in our DFT code's place moved 7 barriers by 0.01 eV on average (0.3% of their size, and 0.02 eV at most), and 4 vacancies' formation energies by 0.01 eV on average (0.3% of their size, and 0.02 eV at most). The search can miss a lower path or form. Of 53 routes that a test searched again, twice as hard and with other potentials, 4 ended with a saddle or a resting form over 0.1 eV lower, and 2 with one that much higher, by up to 23% of the barrier. ", "host": {"name": "HfC", "structure": "rock salt", "space_group": "Fm-3m (225)", "r²SCAN lattice constants, Å": [4.641, 4.641, 4.641], "r²SCAN bulk modulus, GPa": 245, "supercell": "128 sites, at least 13.13 Å from their images", "formation energy, eV per atom": {"r²SCAN": -1.14, "PBEsol": -1.0, "RPBE": -0.97, "optB86b-vdW": -1.05}, "r²SCAN mean Bader charges, e": {"Hf": 2.07, "C": -2.07}, "r²SCAN chemical potentials, in eV from the pure elements'": {"Hf-rich (where C vacancies cost nothing)": {"Hf": -0.84, "C": -1.44}, "C-rich": {"Hf": -2.28, "C": 0.0}}}, "values": {"migration barrier, eV": {"r²SCAN": 1.78, "PBEsol": 1.94, "RPBE": 1.77, "optB86b-vdW": 1.81}, "solution energy, eV": {"r²SCAN": 8.11, "PBEsol": 8.02, "RPBE": 7.68, "optB86b-vdW": 8.03}, "highest saddle over the guest's own element, eV": {"r²SCAN": 9.9, "PBEsol": 9.95, "RPBE": 9.45, "optB86b-vdW": 9.84}, "directions": "That barrier is for travel in all three dimensions.", "with the guest never resting on a host atom's site": {"lowest such form over the lowest of all, eV": {"r²SCAN": 0.79, "PBEsol": 1.07, "RPBE": 0.88, "optB86b-vdW": 0.97}, "migration barrier from that form, eV": {"r²SCAN": 0.99, "PBEsol": 0.86, "RPBE": 0.89, "optB86b-vdW": 0.84}}, "agreement": "r²SCAN, PBEsol, RPBE and optB86b-vdW put the migration barrier from 1.77 to 1.94 eV, a spread of 10% of r²SCAN's value."}, "rates": {"about": "Each is log₁₀ of a rate in s⁻¹, as ν exp(−E/kT) with that functional's energy. ν is 2.5 THz, the frequency in a sine-shaped well of the limiting hop's r²SCAN height, length and mass. That leaves out the entropy and the number of equivalent hops, which can add two or more decades, and an error of 0.1 eV is 0.75 decades at 400 °C.", "one interstitial's passages over the highest saddle": {"100 °C": {"r²SCAN": -11.7, "PBEsol": -13.8, "RPBE": -11.5, "optB86b-vdW": -12.0}, "400 °C": {"r²SCAN": -0.9, "PBEsol": -2.1, "RPBE": -0.9, "optB86b-vdW": -1.1}, "800 °C": {"r²SCAN": 4.0, "PBEsol": 3.3, "RPBE": 4.1, "optB86b-vdW": 3.9}}}, "the lowest form, in r²SCAN": {"form": "The guest is on a site of C, 0.16 Å from its centre. An atom of C (2.1 Å from the guest) lies off the sites, 1.52 Å from an atom of C.", "guest's nearest atoms' distances, Å": {"C": [2.06], "Hf": [2.53, 2.53, 2.53, 2.53, 2.56, 2.6]}, "guest's Bader charge, e": -1.33, "guest's Bader volume, Å³": 19.5, "guest's moment, μB": 0.0, "relaxation volume, Å³": 23.3, "atoms around the guest (x y z from it, Å)": "C 1.03 1.46 1.03; Hf -2.52 -0.17 0.00; Hf 0.00 -0.17 -2.52; Hf 0.04 -0.25 2.51; Hf 2.52 -0.25 0.04; Hf -0.26 2.53 -0.26; Hf 0.01 -2.60 0.01; C 0.16 2.12 2.10; C 2.10 2.12 0.16; C -2.41 2.21 -0.02; C -0.02 2.21 -2.41; C -2.33 -0.16 2.33; C 2.33 -0.16 -2.33; C -2.33 -0.15 -2.33; C -2.34 -2.49 0.01; C 0.01 -2.49 -2.34; C 0.01 -2.50 2.35; C 2.42 -0.22 2.42; C 2.35 -2.50 0.01"}, "the highest saddle, in r²SCAN": {"on a hop in which": "the guest moves 1.88 Å", "guest's nearest atoms' distances, Å": {"C": [1.94, 1.94], "Hf": [2.2, 2.36]}, "guest's Bader charge, e": -0.45, "guest's Bader volume, Å³": 15.6, "guest's moment, μB": 0.0, "relaxation volume, Å³": 26.6, "atoms around the guest (x y z from it, Å)": "C -1.09 0.00 1.61; C 1.61 0.00 -1.10; Hf -1.55 0.00 -1.56; Hf 1.67 0.00 1.66; C -1.06 -2.28 -1.06; C -1.06 2.29 -1.06; Hf -1.00 -2.30 1.36; Hf 1.36 -2.30 -1.00; Hf -1.00 2.30 1.36; Hf 1.36 2.30 -1.00; C 1.39 2.33 1.39; C 1.40 -2.33 1.39"}, "path": {"about": "Energies here are r²SCAN's with the quicker settings, over form A, which is the lowest with the final ones. These hops can be repeated without end, and each round advances the guest by 1.64 Å along [1 -1 0] on average.", "forms": {"A": {"energy, eV": 0.0, "form": "The guest is on a site of C, 0.16 Å from its centre. An atom of C (2.1 Å from the guest) lies off the sites, 1.52 Å from an atom of C."}, "B": {"energy, eV": 0.75, "form": "The guest lies off the sites, 1.32 Å from the nearest. Empty or shared site: Hf (1.3 Å from the guest). An atom of Hf (2.2 Å from the guest) lies off the sites, 2.09 Å from an atom of C."}, "C": {"energy, eV": 0.76, "form": "The guest lies off the sites, 1.38 Å from the nearest."}}, "hops": [{"from": "B", "to": "C", "in which": "the guest moves 0.75 Å", "top, eV": 0.99}, {"from": "C", "to": "C", "in which": "the guest moves 1.88 Å", "top, eV": 1.65}, {"from": "C", "to": "B", "in which": "the guest moves 0.75 Å", "top, eV": 0.99}]}, "run_times": ["r²SCAN relaxation of the perfect supercell, in our DFT code (128 atoms): 133 s on 16 vCPUs (AMD EPYC).", "r²SCAN single points at the full cutoff, on the fine mesh with a search for lower electronic states, and on the coarse mesh, in our DFT code, 4 runs (128 to 129 atoms): 48 to 63 s each on one H100.", "single points in PBEsol, RPBE, optB86b-vdW, in our DFT code, 2 runs (128 to 129 atoms): 12 to 33 s each on one H100.", "relaxations of a reference crystal or molecule in each functional, in our DFT code, 8 runs (1 to 8 atoms): 8 to 38 s each on 8 vCPUs (AMD EPYC, AMD EPYC 9755).", "a search for forms and paths with the learned potential PET-OMat-S 1.0, which only proposes structures (129 atoms): 858 s on 8 vCPUs (AMD EPYC).", "a stretch of the search for the lowest path, which is many r²SCAN relaxations and elastic bands, in our DFT code (129 atoms): 319 s on one H100."]}